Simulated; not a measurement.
{"formula": "KGdAuSe3", "space_group": "Cmcm", "property": "magnetic ground state among collinear orders", "method": {"name": "r²SCAN+rVV10", "program": "dft", "known_error": "On compounds whose moments are Gd's in our tests, it told rightly whether a magnet has a net moment or is an antiferromagnet in 74 of 88, and gave a net moment to 14 of the 68 antiferromagnets."}, "notes": ["The moments are spins alone, and a site's is that within a sphere whose radius is about 0.4 of its atom's shortest bond.", "A label such as Se1 counts that element's sites, in the structure's order.", "The values with spin–orbit coupling rest on a further run, with no atom moved and the spins started along c. All the others leave it out.", "The polarisation is averaged over about 0.1 eV."], "caution": "Some of these results are doubtful; see the notes after them.", "structure": {"cell": {"a": 4.096, "b": 14.846, "c": 10.621}, "sites": [["K", "4c", 0, 0.2453, 0.25], ["Gd", "4a", 0, 0, 0], ["Au", "4c", 0, 0.5301, 0.25], ["Se", "4c", 0, 0.9198, 0.25], ["Se", "8f", 0, 0.3674, 0.5559]], "relaxed_in": "r²SCAN+rVV10", "starting_structure": "a guess, made by putting other elements into a structure that a learned potential had relaxed, and scaling its cell"}, "values": {"magnetic_order": "ferromagnetic", "kind_of_order_is_decided_in_this_method": false, "net_moment_μB_per_formula_unit": 6.52, "magnetisation_T": 0.47, "site_moments_μB": {"Gd": 6.99, "Au": -0.09, "Se1": -0.08, "Se2": -0.11}, "spin_polarisation_at_fermi_level_percent": 36, "with_spin_orbit": {"sizes_of_spin_moments_μB": {"Gd": 6.96}, "net_spin_moment_μB_per_formula_unit": 6.51}, "without_it_on_the_same_k_points": {"sizes_of_spin_moments_μB": {"Gd": 6.99}, "net_spin_moment_μB_per_formula_unit": 6.51}, "list_of_orders": [{"order": "parallel spins", "energy_meV_per_magnetic_atom": 0}, {"order": "spins opposed in none of the Gd–Gd pairs at 4.10 Å, none at 5.31 Å and all at 7.70 Å", "energy_meV_per_magnetic_atom": 1.2}, {"order": "spins opposed in none of the Gd–Gd pairs at 4.10 Å, half at 5.31 Å and none at 7.70 Å", "energy_meV_per_magnetic_atom": 4.9}, {"order": "spins opposed in none of the Gd–Gd pairs at 4.10 Å, half at 5.31 Å and all at 7.70 Å", "energy_meV_per_magnetic_atom": 5.5}, {"order": "spins opposed in all of the Gd–Gd pairs at 4.10 Å, none at 5.31 Å and half at 7.70 Å", "energy_meV_per_magnetic_atom": 6.6}]}, "ground_state": {"method": "r²SCAN+rVV10", "program": "dft", "energy_above_hull_meV_per_atom": 124}, "notes_on_the_results": {"notes": ["By their coarse meshes of k-points, the list's energies can be several meV off.", "The magnetic order is undecided, since the lowest states are too close to rank with confidence. One of them has opposed spins and no net moment, and the values are for another.", "This is the lowest state found from ten collinear starts. The list's distances and energies, per Gd, are from rougher runs with fewer k-points, on the structure relaxed from parallel spins. With the full k-points, and relaxed only where that promised a gain, the best other state lies 2.1 meV per Gd higher. The list leaves out further states, from +6.5 up.", "r²SCAN+rVV10 can choose the wrong magnetic order in a metal."]}}